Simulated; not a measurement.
{"material": "P6₃/mmc Ti₂AlC(0001) on C2/m In₂Ge₂O₇(110)", "family": "metals on semiconductors and insulators", "design": {"substrate": "In2Ge2O7", "film": "Ti2AlC", "fit": 1}, "method": "One abrupt interface between two stoichiometric slabs in vacuum, at 0 K, with the film strained to the substrate. Indices are on the axes of each space group's standard setting. Each crystal was relaxed beforehand in r²SCAN+rVV10 in VASP. The learned potential PET-MAD ranked its faces and endings, and with D3 chose the arrangement, and but for magnetic metals and some other magnets set the film's thinning and inner displacements and each slab's far face, which DFT holds as they are. r²SCAN+rVV10 in our DFT code (PAW, 480 eV, dipole correction) relaxed up to 6 Å on each side of the interface, and the same atoms of each slab alone, for up to three pairs of endings. The values are those of the pair with the highest work of separation less the cost of its two cuts, which is the potential's less what the bare slabs gain in DFT. Band edges are those of the unstrained bulk crystals in HSE06, plus any spin–orbit shift from r²SCAN in VASP, lined up by the atoms' potentials in each slab's middle, and followed to the interface along any field there.", "check_against_measurements": {"summary": "The barriers were compared with published measurements on 249 pairs, whatever face was measured and with a pair's two barriers related by its measured gap, and were 0.45 eV off for electrons and 0.53 for holes (root mean square), with the largest misses on wide gaps. Their differences between two substrates under one metal beat predicting none, though for electrons only narrowly without the gaps of over 5 eV, but those between two metals on one substrate didn't: they were 0.44 eV off against 0.38, though 70% of those measured at 0.2 eV or more had the right sign. The works were compared with those of 62 pairs, mostly from liquid drops on ceramics or glass and then raised by 28% (the median by which the solid metals' calculated surface energies exceed their liquids' measured surface tensions), and were 0.76 J/m² too high on average, most of all on nitrides, SiC and diamond, and their differences were worse than predicting none (1.04 against 0.54 J/m²). The dipole is unchecked. Where two metals' barriers were calculated to differ by 0.65 eV or more, the measured difference was typically a third of that, so a ranking of metals is the calculation's, and may not hold in real contacts. The 25 electron barriers that were calculated at 0.6 eV or less, with 1.5 eV or more for holes, were 0.5 eV too low on average. About a fifth of the library was added after this comparison: most of its magnets, ordered alloys and semimetals, every crystal of over 24 atoms, and those with Pr, Nd or a noble gas. Eleven electron barriers with those metals, seven of them Cr's, were then 0.77 eV off, or 0.43 without Cr on BN, which was 2.2 eV too low. Three more were stopped unfinished.", "properties": {"electron barrier": {"bar": "missed, with an error in a change of substrate of 0.63 eV, against a bar of 0.40 and 1.31 for predicting no change", "least_change_taken_as_resolved": "0.65 eV"}, "hole barrier": {"bar": "missed, with an error in a change of substrate of 0.80 eV, against a bar of 0.40 and 1.71 for predicting no change", "least_change_taken_as_resolved": "0.8 eV"}}, "failed": {"a barrier's change between two metals on one substrate": "an error of 0.44 eV, against a bar of 0.40 and 0.38 for predicting no change", "work of separation": "an error in a change of 1.04 J/m², against a bar of 0.45 and 0.54 for predicting no change"}}, "known_limit": "Against measurements of liquid metals on crystals with a gap, this method's works of separation did worse than predicting no change. They are those of ideal, clean faces, and can be many times the measured ones, above all on diamond, SiC and nitrides.", "warnings": ["Nothing tests how far the two crystals would react in time, or whether this interface could be grown. Other faces, endings or oxygen contents can give very different values."], "caution": "Some of these results are doubtful; see the notes after them.", "substrate": {"formula": "In2Ge2O7", "space_group": "C2/m", "lattice_lengths_A": [6.693, 8.808, 4.938], "face": "(110)", "cells_in_the_ending": 1, "outer_planes_before_relaxing": "O₂, In at 0.5 Å, Ge at 0.9 Å, O at 1.8 Å", "on_the_relaxed_bare_face": "each element's outermost atom lies at a depth of 0.0 Å for O, 0.8 Å for In and 1.0 Å for Ge", "hse06_gap_eV": 3.88, "r2scan_rvv10_gap_without_spin_orbit_coupling_eV": 2.72, "spin_orbit_coupling_included": true, "bare_ionisation_energy_eV": 8.88, "bare_electron_affinity_eV": 5.0}, "film": {"formula": "Ti2AlC", "space_group": "P6_3/mmc", "lattice_lengths_A": [3.052, 3.052, 13.682], "face": "(0001)", "cells_in_the_ending": 1, "outer_planes_before_relaxing": "Ti, C at 1.1 Å, Ti at 2.3 Å", "on_the_relaxed_bare_face": "each element's outermost atom lies at a depth of 0.0 Å for Ti, 1.1 Å for C and 4.5 Å for Al", "note": "The lattice lengths are the unstrained crystal's, and the bare levels the strained film's.", "bare_work_function_eV": 4.81}, "fit": "10 cells of Ti₂AlC(0001) on 3 of In₂Ge₂O₇(110), with [5-4-10] along [1-1-2], in 81.3 Å² and 212 atoms; the film is strained by +4.7% and −3.8% in the plane and +0.0% along its normal", "values": {"electron_barrier_eV": -0.37, "hole_barrier_eV": 4.24, "work_of_separation_J_per_m2": 4.26, "shortest_distance_across_A": 1.98, "interface_dipole_eV": 0.17}, "standard_errors": {"electron_barrier_eV": 0.37, "hole_barrier_eV": 0.37, "interface_dipole_eV": 0.37}, "definitions": {"electron_barrier_eV": "The substrate's conduction edge less the Fermi level.", "hole_barrier_eV": "The Fermi level less the substrate's valence edge.", "work_of_separation_J_per_m2": "The energy to part the interface into two relaxed slabs, with the film still strained.", "shortest_distance_across_A": "The shortest distance between an atom of the substrate and one of the film.", "interface_dipole_eV": "How far joining raises the film's levels against the substrate's, from where a common vacuum level puts them.", "standard_errors": "Rough allowances for tied endings, a field in a slab, charge in r²SCAN's bands or a semimetal's gap on the k-mesh. They aren't statistical, and leave out the method's own error."}, "search": ["the learned potential PET-MAD, with D3's dispersion, relaxed 32 placings of 2 pairs of endings, and has a work of separation of 4.56 J/m² for this one", "In₂Ge₂O₇ ends, before relaxing and in one cell of its face, in O₂, In at 0.5 Å, Ge at 0.9 Å, O at 1.8 Å", "Ti₂AlC ends, before relaxing and in one cell of its face, in Ti, C at 1.1 Å, Ti at 2.3 Å"], "other_endings": [], "bonding": "shortest distance across 1.98 Å (Ti–O, the film's atom first); contacts within 1.17 times their covalent radii and 0.7 Å of both atoms' shortest: Ti–O 19.7 per nm² at 1.98–2.45 Å, Ti–In 1.2 per nm² at 2.93 Å", "structure": {"cell_A": [[-5.653, 5.485, 0.0], [-9.163, -5.485, 0.0], [0.0, 0.0, 48.0]], "symbols": "O O In Ge O O O Ge In O O O O In Ge O O O Ge In O O O O In Ge O O O Ge In O O O O In Ge O O O Ge In O O O O In Ge O O O Ge In O O O O In Ge O O O Ge In O O O O In Ge O O O Ge In O O O O In Ge O O O Ge In O O O O In Ge O O O Ge In O O O O In Ge O O O Ge In O O O O In Ge O O O Ge In O O O O In Ge O O O Ge In O O Al Ti C Ti Al Ti C Ti Al Ti C Ti Al Ti C Ti Al Ti C Ti Al Ti C Ti Al Ti C Ti Al Ti C Ti Al Ti C Ti Al Ti C Ti Al Ti C Ti Al Ti C Ti Al Ti C Ti Al Ti C Ti Al Ti C Ti Al Ti C Ti Al Ti C Ti Al Ti C Ti Al Ti C Ti Al Ti C Ti", "substrate_atoms": 132, "positions_from_the_learned_potential_A": [[-10.05, 2.61, 7.39], [-6.91, 0.14, 7.65], [-2.97, -1.59, 8.18], [-6.08, 1.52, 8.37], [-7.25, 2.59, 9.2], [-4.97, 0.96, 9.61], [-3.61, -1.41, 10.15], [-4.53, -0.13, 10.9], [-7.81, 2.87, 11.27], [-8.54, 0.97, 11.9], [-6.65, 4.68, 11.7], [-3.36, -1.58, 12.77], [-6.37, 2.07, 12.78], [-7.08, 0.14, 13.31], [-5.4, 3.22, 13.68], [-6.37, 4.42, 14.53], [-9.55, 2.31, 14.92], [-7.79, 0.2, 15.31], [-8.76, 1.39, 16.15], [-7.08, 4.48, 16.53], [-7.79, 2.55, 17.05], [-5.15, 0.71, 17.07], [-7.58, 0.01, 18.02], [-5.66, 3.66, 18.03], [-6.37, 1.73, 18.56], [-3.97, -0.67, 18.93], [-9.88, 0.53, 19.78], [-3.18, -1.59, 20.17], [-7.07, 1.78, 20.56], [-8.04, 2.98, 21.4], [-5.65, 0.58, 21.78], [-7.07, 4.14, 22.3], [-9.38, 2.3, 22.32], [-6.83, 1.44, 23.49], [-4.14, -0.26, 23.36], [-5.68, 3.29, 23.79], [-8.31, 0.93, 24.27], [-9.27, 2.23, 25.02], [-2.15, 0.28, 25.58], [-6.48, 3.31, 25.77], [-7.79, 4.18, 26.67], [-10.35, 2.33, 26.86], [-6.46, -0.44, 28.0], [-7.73, 2.17, 28.18], [-5.11, 2.61, 7.39], [-1.97, 0.14, 7.65], [-12.84, -1.59, 8.18], [-10.31, -3.97, 8.37], [-11.48, -2.89, 9.2], [-9.19, -4.52, 9.61], [-4.33, 4.07, 10.15], [-14.41, -0.13, 10.9], [-12.03, -2.62, 11.27], [-3.6, 0.97, 11.9], [-10.88, -0.8, 11.7], [-4.07, 3.91, 12.77], [-10.6, -3.41, 12.78], [-2.14, 0.14, 13.31], [-9.63, -2.26, 13.68], [-10.6, -1.06, 14.53], [-4.61, 2.31, 14.92], [-2.85, 0.2, 15.31], [-3.82, 1.39, 16.15], [-11.3, -1.01, 16.53], [-2.85, 2.55, 17.05], [-9.38, -4.77, 17.07], [-2.64, 0.01, 18.02], [-9.88, -1.83, 18.03], [-10.59, -3.76, 18.56], [-13.85, -0.67, 18.93], [-4.95, 0.53, 19.78], [-13.06, -1.59, 20.17], [-2.13, 1.78, 20.56], [-3.11, 2.98, 21.4], [-0.71, 0.58, 21.78], [-11.3, -1.35, 22.3], [-4.44, 2.3, 22.32], [-1.9, 1.58, 23.28], [-14.04, -0.25, 23.59], [-9.87, -2.15, 23.71], [-3.19, 0.91, 24.24], [-4.26, 2.08, 25.0], [-11.9, 0.67, 25.75], [-10.98, -2.02, 25.55], [-11.27, -0.71, 26.65], [-5.03, 2.19, 26.93], [-6.38, 4.76, 28.01], [-12.48, -0.8, 27.96], [-9.34, -2.87, 7.39], [-11.85, 0.14, 7.65], [-7.91, -1.59, 8.18], [-11.02, 1.52, 8.37], [-6.54, -2.89, 9.2], [-9.91, 0.96, 9.61], [-8.55, -1.41, 10.15], [-9.47, -0.13, 10.9], [-7.1, -2.62, 11.27], [-7.82, -4.52, 11.9], [-5.94, -0.8, 11.7], [-8.3, -1.58, 12.77], [-11.31, 2.07, 12.78], [-12.02, 0.14, 13.31], [-4.69, -2.26, 13.68], [-5.66, -1.06, 14.53], [-8.84, -3.18, 14.92], [-12.73, 0.2, 15.31], [-8.04, -4.09, 16.15], [-6.37, -1.01, 16.53], [-7.07, -2.94, 17.05], [-10.09, 0.71, 17.07], [-12.52, 0.01, 18.02], [-4.95, -1.83, 18.03], [-11.3, 1.73, 18.56], [-8.91, -0.67, 18.93], [-9.17, -4.96, 19.78], [-8.12, -1.59, 20.17], [-6.36, -3.7, 20.56], [-7.33, -2.5, 21.4], [-10.59, 0.58, 21.78], [-6.36, -1.35, 22.3], [-8.66, -3.18, 22.32], [-11.86, 1.61, 23.3], [-9.2, -0.2, 23.27], [-4.97, -2.15, 23.7], [-13.11, 1.01, 24.37], [-8.6, -3.33, 25.13], [-8.15, -0.09, 25.73], [-5.88, -1.83, 25.62], [-7.23, -1.29, 26.58], [-10.15, -3.69, 26.73], [-9.86, -0.6, 27.79], [-7.87, -2.57, 27.67], [-6.16, 4.9, 40.61], [-6.29, 3.1, 38.37], [-4.77, 4.03, 37.22], [-6.21, 4.94, 36.08], [-6.32, 3.14, 33.82], [-6.19, 4.96, 31.6], [-4.76, 4.01, 30.44], [-6.37, 3.13, 29.33], [-3.47, -0.58, 40.61], [-9.25, 3.1, 38.37], [-7.73, 4.03, 37.22], [-3.52, -0.54, 36.08], [-9.29, 3.14, 33.82], [-3.53, -0.52, 31.57], [-7.73, 4.02, 30.49], [-9.16, 3.03, 29.33], [-4.81, 2.16, 40.61], [-4.94, 0.36, 38.37], [-3.42, 1.28, 37.22], [-4.87, 2.2, 36.08], [-4.98, 0.4, 33.82], [-4.86, 2.2, 31.58], [-3.42, 1.27, 30.4], [-4.98, 0.32, 29.3], [-10.74, 2.16, 40.61], [-10.87, 0.36, 38.37], [-9.35, 1.28, 37.22], [-10.79, 2.2, 36.08], [-10.9, 0.4, 33.82], [-10.82, 2.2, 31.55], [-9.36, 1.27, 30.45], [-10.88, 0.3, 29.33], [-6.43, -0.58, 40.61], [-6.56, -2.38, 38.37], [-5.04, -1.46, 37.22], [-6.48, -0.54, 36.08], [-6.6, -2.34, 33.82], [-6.49, -0.55, 31.59], [-5.03, -1.46, 30.43], [-6.56, -2.28, 29.26], [-7.78, 2.16, 40.61], [-7.9, 0.36, 38.37], [-6.39, 1.28, 37.22], [-7.83, 2.2, 36.08], [-7.94, 0.4, 33.82], [-7.84, 2.19, 31.63], [-6.37, 1.27, 30.48], [-7.85, 0.5, 29.27], [-8.05, -3.33, 40.61], [-13.83, 0.36, 38.37], [-12.31, 1.28, 37.22], [-8.1, -3.28, 36.08], [-13.87, 0.4, 33.82], [-8.11, -3.3, 31.51], [-12.34, 1.28, 30.35], [-13.86, 0.22, 29.23], [-9.4, -0.58, 40.61], [-9.52, -2.38, 38.37], [-8.0, -1.46, 37.22], [-9.45, -0.54, 36.08], [-9.56, -2.34, 33.82], [-9.44, -0.54, 31.57], [-8.0, -1.44, 30.42], [-9.46, -2.3, 29.18], [-11.01, -3.33, 40.61], [-1.98, 0.36, 38.37], [-9.62, -4.2, 37.22], [-11.07, -3.28, 36.08], [-2.02, 0.4, 33.82], [-11.05, -3.29, 31.54], [-9.6, -4.2, 30.36], [-1.9, 0.33, 29.32], [-12.36, -0.58, 40.61], [-3.32, 3.1, 38.37], [-10.97, -1.46, 37.22], [-12.41, -0.54, 36.08], [-3.36, 3.14, 33.82], [-12.41, -0.53, 31.58], [-10.95, -1.48, 30.42], [-3.33, 3.1, 29.31]], "relaxed_positions_A": [[-10.05, 2.61, 7.39], [-6.91, 0.14, 7.65], [-2.97, -1.59, 8.18], [-6.08, 1.52, 8.37], [-7.25, 2.59, 9.2], [-4.97, 0.96, 9.61], [-3.61, -1.41, 10.15], [-4.53, -0.13, 10.9], [-7.81, 2.87, 11.27], [-8.54, 0.97, 11.9], [-6.65, 4.68, 11.7], [-3.36, -1.58, 12.77], [-6.37, 2.07, 12.78], [-7.08, 0.14, 13.31], [-5.4, 3.22, 13.68], [-6.37, 4.42, 14.53], [-9.55, 2.31, 14.92], [-7.79, 0.2, 15.31], [-8.76, 1.39, 16.15], [-7.08, 4.48, 16.53], [-7.79, 2.55, 17.05], [-5.15, 0.71, 17.07], [-7.58, 0.01, 18.02], [-5.66, 3.66, 18.03], [-6.37, 1.73, 18.56], [-3.97, -0.67, 18.93], [-9.88, 0.53, 19.78], [-3.18, -1.59, 20.17], [-7.07, 1.78, 20.56], [-8.04, 2.98, 21.4], [-5.65, 0.58, 21.78], [-7.07, 4.14, 22.3], [-9.38, 2.3, 22.32], [-6.83, 1.44, 23.46], [-4.12, -0.27, 23.35], [-5.66, 3.28, 23.82], [-8.29, 0.9, 24.26], [-9.27, 2.18, 24.99], [-2.08, 0.25, 25.57], [-6.47, 3.27, 25.78], [-7.8, 4.16, 26.67], [-10.28, 2.3, 26.87], [-6.46, -0.43, 28.03], [-7.74, 2.17, 28.21], [-5.11, 2.61, 7.39], [-1.97, 0.14, 7.65], [-12.84, -1.59, 8.18], [-10.31, -3.97, 8.37], [-11.48, -2.89, 9.2], [-9.19, -4.52, 9.61], [-4.33, 4.07, 10.15], [-14.41, -0.13, 10.9], [-12.03, -2.62, 11.27], [-3.6, 0.97, 11.9], [-10.88, -0.8, 11.7], [-4.07, 3.91, 12.77], [-10.6, -3.41, 12.78], [-2.14, 0.14, 13.31], [-9.63, -2.26, 13.68], [-10.6, -1.06, 14.53], [-4.61, 2.31, 14.92], [-2.85, 0.2, 15.31], [-3.82, 1.39, 16.15], [-11.3, -1.01, 16.53], [-2.85, 2.55, 17.05], [-9.38, -4.77, 17.07], [-2.64, 0.01, 18.02], [-9.88, -1.83, 18.03], [-10.59, -3.76, 18.56], [-13.85, -0.67, 18.93], [-4.95, 0.53, 19.78], [-13.06, -1.59, 20.17], [-2.13, 1.78, 20.56], [-3.11, 2.98, 21.4], [-0.71, 0.58, 21.78], [-11.3, -1.35, 22.3], [-4.44, 2.3, 22.32], [-1.91, 1.59, 23.26], [-14.02, -0.26, 23.56], [-9.86, -2.15, 23.73], [-3.16, 0.88, 24.26], [-4.24, 2.04, 25.02], [-11.9, 0.65, 25.74], [-10.97, -2.04, 25.57], [-11.3, -0.73, 26.66], [-5.02, 2.17, 26.95], [-6.44, 4.75, 28.0], [-12.52, -0.84, 27.95], [-9.34, -2.87, 7.39], [-11.85, 0.14, 7.65], [-7.91, -1.59, 8.18], [-11.02, 1.52, 8.37], [-6.54, -2.89, 9.2], [-9.91, 0.96, 9.61], [-8.55, -1.41, 10.15], [-9.47, -0.13, 10.9], [-7.1, -2.62, 11.27], [-7.82, -4.52, 11.9], [-5.94, -0.8, 11.7], [-8.3, -1.58, 12.77], [-11.31, 2.07, 12.78], [-12.02, 0.14, 13.31], [-4.69, -2.26, 13.68], [-5.66, -1.06, 14.53], [-8.84, -3.18, 14.92], [-12.73, 0.2, 15.31], [-8.04, -4.09, 16.15], [-6.37, -1.01, 16.53], [-7.07, -2.94, 17.05], [-10.09, 0.71, 17.07], [-12.52, 0.01, 18.02], [-4.95, -1.83, 18.03], [-11.3, 1.73, 18.56], [-8.91, -0.67, 18.93], [-9.17, -4.96, 19.78], [-8.12, -1.59, 20.17], [-6.36, -3.7, 20.56], [-7.33, -2.5, 21.4], [-10.59, 0.58, 21.78], [-6.36, -1.35, 22.3], [-8.66, -3.18, 22.32], [-11.85, 1.61, 23.28], [-9.17, -0.22, 23.24], [-4.96, -2.15, 23.73], [-13.09, 0.99, 24.37], [-8.58, -3.34, 25.11], [-8.12, -0.13, 25.72], [-5.84, -1.83, 25.65], [-7.19, -1.29, 26.6], [-10.1, -3.72, 26.74], [-9.9, -0.58, 27.79], [-7.86, -2.55, 27.68], [-6.2, 4.95, 40.63], [-6.33, 3.16, 38.4], [-4.81, 4.08, 37.25], [-6.26, 5.0, 36.1], [-6.37, 3.19, 33.85], [-6.21, 4.98, 31.62], [-4.78, 4.04, 30.45], [-6.41, 3.15, 29.35], [-3.52, -0.53, 40.63], [-9.29, 3.16, 38.4], [-7.78, 4.08, 37.25], [-3.57, -0.49, 36.1], [-9.33, 3.19, 33.85], [-3.55, -0.5, 31.62], [-7.75, 4.05, 30.53], [-9.18, 3.07, 29.36], [-4.86, 2.21, 40.63], [-4.99, 0.42, 38.4], [-3.47, 1.34, 37.25], [-4.91, 2.25, 36.1], [-5.02, 0.45, 33.85], [-4.88, 2.23, 31.6], [-3.44, 1.29, 30.44], [-4.98, 0.35, 29.33], [-10.79, 2.21, 40.63], [-10.91, 0.42, 38.4], [-9.39, 1.34, 37.25], [-10.84, 2.25, 36.1], [-10.95, 0.45, 33.85], [-10.84, 2.22, 31.57], [-9.37, 1.31, 30.46], [-10.88, 0.32, 29.35], [-6.48, -0.53, 40.63], [-6.61, -2.33, 38.4], [-5.09, -1.41, 37.25], [-6.53, -0.49, 36.1], [-6.64, -2.29, 33.85], [-6.51, -0.53, 31.63], [-5.05, -1.43, 30.45], [-6.58, -2.27, 29.3], [-7.82, 2.21, 40.63], [-7.95, 0.42, 38.4], [-6.43, 1.34, 37.25], [-7.88, 2.25, 36.1], [-7.99, 0.45, 33.85], [-7.85, 2.21, 31.68], [-6.39, 1.29, 30.5], [-7.85, 0.52, 29.31], [-8.1, -3.27, 40.63], [-13.88, 0.42, 38.4], [-12.36, 1.34, 37.25], [-8.15, -3.23, 36.1], [-13.91, 0.45, 33.85], [-8.13, -3.28, 31.54], [-12.36, 1.3, 30.35], [-13.88, 0.24, 29.24], [-9.44, -0.53, 40.63], [-9.57, -2.33, 38.4], [-8.05, -1.41, 37.25], [-9.49, -0.49, 36.1], [-9.61, -2.29, 33.85], [-9.46, -0.52, 31.59], [-8.01, -1.41, 30.44], [-9.47, -2.29, 29.23], [-11.06, -3.27, 40.63], [-2.02, 0.42, 38.4], [-9.67, -4.15, 37.25], [-11.11, -3.23, 36.1], [-2.06, 0.45, 33.85], [-11.06, -3.26, 31.56], [-9.62, -4.18, 30.37], [-1.95, 0.36, 29.32], [-12.4, -0.53, 40.63], [-3.37, 3.16, 38.4], [-11.01, -1.41, 37.25], [-12.46, -0.49, 36.1], [-3.41, 3.19, 33.85], [-12.43, -0.51, 31.59], [-10.98, -1.46, 30.43], [-3.35, 3.11, 29.33]], "largest_force_eV_per_A": 0.034}, "notes_on_the_results": {"warnings": ["The Fermi level has reached r²SCAN's own conduction band, whose carriers hold it back, so the barriers are less sure. The edges are read just behind the relaxed atoms.", "A negative barrier's size isn't reliable, since the edges were corrected after the charge had settled, and the k-mesh misses the band's extremum. It means that there is little or no barrier, and that the other is about the gap.", "The joined cell has rearranged, moving an atom of O in In₂Ge₂O₇ by 2.1 Å, and another search could end elsewhere.", "The crystals have begun to react or mix, and the values include that. These atoms have lost at least half of their shortest bonds to their own crystal, and are bonded to the other: 1 O of In₂Ge₂O₇ (from Ge to Ti) and 1 In of In₂Ge₂O₇ (from O to Ti)."]}, "run_times": ["structure search with the learned potential PET-MAD and D3 (212 atoms): 591 s on 16 vCPUs (AMD EPYC).", "r²SCAN+rVV10 potentials and edges of a bulk crystal in our DFT code (11 atoms): 6 s on 16 vCPUs (AMD EPYC).", "HSE06 band edges of a bulk crystal in our DFT code (11 atoms): 14 s on 16 vCPUs (Intel Xeon).", "r²SCAN+rVV10 relaxation of a slab in our DFT code, 3 runs (80 to 212 atoms): 67 to 718 s each on 16 vCPUs (AMD EPYC).", "r²SCAN+rVV10 single point of a slab in our DFT code (212 atoms): 237 s on 60 vCPUs (AMD EPYC).", "r²SCAN+rVV10 single point of a slab in our DFT code, 2 runs (80 to 132 atoms): 58 to 114 s each on 16 vCPUs (AMD EPYC)."]}